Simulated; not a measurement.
{"formula": "Ba2GdPaO6", "space_group": "C2/m", "property": "orbital make-up of the electronic states", "method": {"name": "r²SCAN, with Löwdin's projections of the states", "program": "our DFT code", "known_error": "In our tests on 61 crystals, our DFT code and VASP agreed within 0.05 eV on a centre and 1 point on a share nine times in ten, but another choice of orbitals often changes a share by 10 to 60% of itself, and typically moves a centre by 0.1 eV, or by 0.3 for an early metal's d and 0.7 for a metal's p."}, "notes": ["Our DFT code projects the states on free atoms' orbitals, made orthogonal by Löwdin's method, and our own script averages over energy, so counts and shares are approximate.", "A shell's centre is the mean energy of the middle 80% of its filled states, over all its element's atoms, and its marks are the means around their 10% and 90% points. Its count includes its share of the bonds, so a formally empty shell has one too.", "What a shell has below the lowest energy that is counted, as in the 2s bands of N, O and F, is left out, so its count can be short.", "r²SCAN puts Gd's filled 4f states about 3 eV too high, and its empty ones too low.", "Energies are from the valence-band top, and states are counted down to −12 eV, or −17 for Ba 5p. A shell may have gaps between its marks, so its centre is a mean and needn't be a level. Weight in a distant band can pull a mark far out, and the centre too.", "In reality the 5f states of Pa are much changed by spin–orbit coupling and by correlation, which are left out, so their figures are only a rough guide.", "The shares of the highest filled and the lowest empty state are means over any states that are degenerate with them. Those within 0.3 eV can differ, since a flatter band nearby can outweigh that state.", "The rest of the states lies in shells that aren't named, such as most elements' outer s, or in no orbital, as between the atoms. Most metals' empty p shells aren't projected on, so their neighbours' counts and shares take in part of that weight.", "The empty d shell of Ba is projected on for the shares, and not for the counts.", "The d shells of Ba, Gd and Pa are wide enough to take in part of the neighbours' states, so their weight in the filled states can be too high.", "These states are calculated without spin–orbit coupling, which would split Ba 5p and Gd 4f.", "The remaining notes are on the crystal's structure and ground state.", "Few compounds of Pa have been made, so a missing competing phase is likelier than usual.", "The gap in r²SCAN is typically 20 to 30% too narrow, by our tests.", "With spin–orbit coupling a gap in r²SCAN is usually too narrow, so it needn't be nearer the real one than the gap without.", "r²SCAN can choose the wrong magnetic order, or give one to a crystal that really has none."], "caution": "The crystal's structure or ground state is in some doubt; see the notes after the results.", "values": {"filled_shells": {"Ba 5p": {"electrons_per_atom": 5.9, "centre_eV": -11.07, "lower_mark_eV": -11.3, "upper_mark_eV": -10.4}, "Gd 5d": {"electrons_per_atom": 1.3, "centre_eV": -2.37, "lower_mark_eV": -4.7, "upper_mark_eV": -1.1}, "Gd 4f": {"electrons_per_atom": 7.1, "centre_eV": -2.09, "lower_mark_eV": -2.5, "upper_mark_eV": -1.3}, "Pa 6d": {"electrons_per_atom": 1.8, "centre_eV": -2.79, "lower_mark_eV": -5.1, "upper_mark_eV": -2.0}, "Pa 5f": {"electrons_per_atom": 1.5, "centre_eV": -1.61, "lower_mark_eV": -2.4, "upper_mark_eV": -0.6}, "O 2p": {"electrons_per_atom": 4.9, "centre_eV": -1.76, "lower_mark_eV": -3.1, "upper_mark_eV": -0.6}}, "shares_within_0.3_eV_of_the_valence_band_top_percent": {"O 2p": 76, "Gd 4f": 9, "Pa 5f": 6, "Ba 5d": 1, "the rest": 7}, "shares_within_0.3_eV_of_the_conduction_band_bottom_percent": {"Pa 5f": 96, "Ba 5d": 3, "the rest": 1}, "shares_of_the_highest_filled_state_percent": {"O 2p": 76, "Gd 4f": 9, "Pa 5f": 6, "the rest": 9}, "shares_of_the_lowest_empty_state_percent": {"Pa 5f": 94, "Ba 5d": 3, "Gd 5d": 1, "the rest": 1}, "other_spins_edge_below_the_valence_band_top_eV": 0.27, "other_spins_edge_above_the_conduction_band_bottom_eV": 0.01, "top_and_bottom_have_opposite_spins": false}, "structure": {"cell": {"a": 10.756, "b": 6.213, "c": 6.263, "beta": 125.56}, "sites": [["Ba", "4i", 0.25, 0, 0.7404], ["Gd", "2a", 0, 0, 0], ["Pa", "2d", 0, 0.5, 0.5], ["O", "4i", 0.2576, 0, 0.1749], ["O", "8j", 0.0462, 0.256, 0.3033]], "relaxed_in": "r²SCAN", "starting_structure": "a guess, made by putting other elements into another crystal's structure, and relaxing or resizing it with learned potentials"}, "ground_state": {"method": "r²SCAN", "program": "our DFT code", "energy_above_hull_meV_per_atom": 0, "magnetic_order": "ferromagnetic", "kind_of_order_is_decided_in_this_method": false}, "notes_on_the_results": {"notes": ["The highest energy at which Ba 5p holds most of the states is −10.87 eV, and the next band begins 7.30 eV above that.", "The remaining notes are on the crystal's structure and ground state.", "Learned potentials relaxed some other structures of this formula and put them higher, and DFT didn't calculate them, so one may still be lower.", "The magnetic order is undecided, since the lowest states are too close to rank with confidence.", "The gap depends on the order: in r²SCAN and on the same k-points, another state, with opposed spins and no net moment, has a gap that is 0.07 eV wider."]}, "run_times": {"this_property": ["Our DFT code, r²SCAN single point with density of states, 2 runs (10 atoms, 6×6×6 k-mesh, 13×13×13 k-mesh for the density of states, spin-polarised): 95 s to 2.0 min each on 16 vCPUs (Intel Xeon).", "Of these, the runs added for the analysis of the shells (methods run: r²SCAN) used 32 vCPU-minutes.", "Of these, the runs added for the analysis of the band edges (methods run: r²SCAN) used 25 vCPU-minutes.", "A calculation may also rest on runs that weren't added for it."]}}